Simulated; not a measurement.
{"material": "P-4m2 InGaAs₂(100) [zincblende (110)] on Fm-3m GeTe(110)", "family": "junctions of semiconductors and insulators", "design": {"substrate": "GeTe Fm-3m", "film": "InGaAs2", "fit": 1}, "method": "One abrupt interface between two stoichiometric slabs in vacuum, at 0 K, with the film strained to the substrate. Indices are on the axes of each space group's standard setting. Each crystal was relaxed beforehand in r²SCAN+rVV10 in VASP. The learned potential PET-MAD ranked its faces and endings, and with D3 chose the arrangement, and but for magnetic metals and some other magnets set the film's thinning and inner displacements and each slab's far face, which DFT holds as they are. r²SCAN+rVV10 in our DFT code (PAW, 480 eV, dipole correction) relaxed up to 6 Å on each side of the interface, and the same atoms of each slab alone, for up to three pairs of endings. The values are those of the pair with the highest work of separation less the cost of its two cuts, which is the potential's less what the bare slabs gain in DFT. Band edges are those of the unstrained bulk crystals in HSE06, plus any spin–orbit shift from r²SCAN in VASP, lined up by the atoms' potentials in each slab's middle, and followed to the interface along any field there.", "check_against_measurements": {"summary": "The valence offsets were compared with published measurements on 103 pairs, whatever face was measured, and the conduction offsets on 40, many of them derived from measured gaps. They were 0.91 and 0.93 eV off (root mean square). Half of the valence offsets were within 0.38 eV, but 19 missed by over 1 eV, and the worst by 3.9 eV. Sorted afterwards, those with a face that is said to be made neutral by a partly filled plane, or with a warning of a field, did no better than predicting no change, and those with a gap of over 6 eV were about 1.2 eV off. The work and the dipole are unchecked. About a fifth of the library was added after this comparison: most of its magnets, ordered alloys and semimetals, every crystal of over 24 atoms, and those with Pr, Nd or a noble gas.", "properties": {"valence offset": {"bar": "missed, with a mean error in a change of 0.92 eV, against a bar of 0.35 and 1.76 for predicting no change", "least_change_taken_as_resolved": "0.95 eV"}, "conduction offset": {"bar": "missed, with a mean error in a change of 0.70 eV, against a bar of 0.35 and 1.42 for predicting no change", "least_change_taken_as_resolved": "0.95 eV"}}}, "known_limit": "Our DFT code often warns that a k-mesh, which is shifted off Γ, lacks the crystal's symmetry. For 107 bulk crystals with that warning, the HSE06 gaps were within 0.1 eV of VASP's. Its effect on the slabs is untested.", "warnings": ["Spin–orbit coupling may close or invert GeTe's gap, which these edges don't allow for, so they may be out by a few tenths of an eV.", "Under this face, InGaAs₂'s ordered cell has planes with unlike shares of In and Ga, where a random alloy's are alike. So its bare levels and the values belong to this ordering and ending, and needn't be the alloy's.", "InGaAs₂ is a small ordered cell, which stands for a crystal whose mixed atoms are usually disordered. Its gap and band edges may differ from a random one's by a few tenths of an eV.", "Nothing tests how far the two crystals would react in time, or whether this interface could be grown. Other faces, endings or oxygen contents can give very different values."], "caution": "Some of these results are doubtful; see the notes after them.", "substrate": {"formula": "GeTe", "space_group": "Fm-3m", "lattice_lengths_A": [5.945, 5.945, 5.945], "face": "(110)", "cells_in_the_ending": 1, "outer_planes_before_relaxing": "GeTe, GeTe at 2.1 Å", "on_the_relaxed_bare_face": "each element's outermost atom lies at a depth of 0.0 Å for Te and 0.3 Å for Ge", "hse06_gap_eV": 0.28, "r2scan_rvv10_gap_without_spin_orbit_coupling_eV": 0.12, "spin_orbit_coupling_included": true, "bare_ionisation_energy_eV": 4.58, "bare_electron_affinity_eV": 4.3}, "film": {"formula": "InGaAs2", "space_group": "P-4m2", "lattice_lengths_A": [4.129, 4.129, 5.929], "face": "(100)", "cells_in_the_ending": 1, "outer_planes_before_relaxing": "GaAs, InAs at 2.1 Å", "on_the_relaxed_bare_face": "each element's outermost atom lies at a depth of 0.0 Å for As, 0.8 Å for Ga and 2.2 Å for In", "note": "The lattice lengths are the unstrained crystal's, and the bare levels the strained film's.", "hse06_gap_eV": 0.56, "r2scan_rvv10_gap_without_spin_orbit_coupling_eV": 0.33, "spin_orbit_coupling_included": true, "bare_ionisation_energy_eV": 5.21, "bare_electron_affinity_eV": 4.65}, "fit": "1 cell of InGaAs₂(100) on 1 of GeTe(110), with [010] along [1-10], in 25.0 Å² and 46 atoms; the film is strained by +1.8% and +0.3% in the plane and −0.4% along its normal", "values": {"valence_offset_eV": -0.64, "conduction_offset_eV": -0.36, "work_of_separation_J_per_m2": 0.82, "shortest_distance_across_A": 2.67, "interface_dipole_eV": -0.0, "alignment": "a broken gap (type III), with the lower conduction edge in InGaAs₂ and the higher valence edge in GeTe"}, "standard_errors": {"work_of_separation_J_per_m2": 0.01, "valence_offset_eV": 0.2, "conduction_offset_eV": 0.2, "interface_dipole_eV": 0.22, "shortest_distance_across_A": 0.05}, "definitions": {"valence_offset_eV": "The film's valence edge less the substrate's.", "conduction_offset_eV": "The film's conduction edge less the substrate's.", "work_of_separation_J_per_m2": "The energy to part the interface into two relaxed slabs, with the film still strained.", "shortest_distance_across_A": "The shortest distance between an atom of the substrate and one of the film.", "interface_dipole_eV": "How far joining raises the film's levels against the substrate's, from where a common vacuum level puts them.", "standard_errors": "Rough allowances for tied endings, a field in a slab, charge in r²SCAN's bands or a semimetal's gap on the k-mesh. They aren't statistical, and leave out the method's own error."}, "search": ["the learned potential PET-MAD, with D3's dispersion, relaxed 32 placings of 2 pairs of endings, and has a work of separation of 0.79 J/m² for this one", "GeTe ends, before relaxing and in one cell of its face, in GeTe, GeTe at 2.1 Å", "InGaAs₂ ends, before relaxing and in one cell of its face, in GaAs, InAs at 2.1 Å", "InGaAs₂'s indices are on its ordered cell's axes, and its (100) is the (110) face of its parent zincblende"], "other_endings": ["in the same DFT with InGaAs₂ ending in InAs, GaAs at 2.1 Å, which ranks 0.02 J/m² behind: valence offset −0.57 eV, conduction offset −0.29 eV, dipole −0.18 eV and work of separation 0.79 J/m², with a bare ionisation energy of 4.97 eV for InGaAs₂ and As–Ge nearest across (its joined cell's furthest atom, of Ge, moved 0.26 Å; less sure, for charge in r²SCAN's own bands)", "another pair of endings ties with the first, in this ranking or in the potential's alone, so its values could have come first"], "bonding": "shortest distance across 2.67 Å (As–Ge, the film's atom first); contacts within 1.17 times their covalent radii and 0.7 Å of both atoms' shortest: As–Ge 4.0 per nm² at 2.67 Å, Ga–Te 4.0 per nm² at 2.74 Å", "structure": {"cell_A": [[4.204, 0.0, 0.0], [0.0, 5.945, 0.0], [0.0, 0.0, 60.48]], "symbols": "Ge Te Ge Te Ge Te Ge Te Ge Te Ge Te Ge Te Ge Te Ge Te Ge Te Ge Te In As Ga As In As Ga As In As Ga As In As Ga As In As Ga As In As Ga As", "substrate_atoms": 22, "positions_from_the_learned_potential_A": [[0.0, 0.17, 7.5], [0.0, 2.89, 7.21], [2.11, 3.04, 9.1], [2.1, 5.88, 9.34], [0.0, 0.19, 11.62], [4.2, 2.92, 11.54], [2.1, 2.97, 13.58], [2.1, 0.0, 13.58], [0.0, 0.0, 15.68], [0.0, 2.97, 15.68], [2.1, 2.97, 17.78], [2.1, 0.0, 17.78], [0.0, 0.0, 19.88], [0.0, 2.97, 19.88], [2.1, 2.97, 21.98], [2.1, 0.0, 21.98], [4.03, 0.12, 24.07], [0.02, 2.92, 24.08], [2.06, 3.08, 26.28], [2.08, 5.88, 26.16], [3.88, 0.09, 28.23], [0.01, 2.85, 28.28], [2.47, 1.58, 52.64], [0.37, 2.96, 53.27], [0.37, 4.12, 51.09], [2.48, 5.48, 51.04], [2.47, 1.17, 48.96], [0.37, 2.76, 48.98], [0.37, 4.12, 46.92], [2.47, 5.48, 46.92], [2.47, 1.15, 44.86], [0.37, 2.73, 44.86], [0.37, 4.12, 42.81], [2.47, 5.48, 42.8], [2.47, 1.15, 40.75], [0.37, 2.73, 40.75], [0.37, 4.12, 38.69], [2.47, 5.48, 38.69], [2.47, 1.15, 36.64], [0.37, 2.73, 36.64], [0.37, 4.14, 34.62], [2.47, 5.48, 34.56], [2.49, 1.14, 32.47], [0.39, 2.7, 32.6], [0.29, 4.18, 30.68], [2.42, 5.54, 30.35]], "relaxed_positions_A": [[0.0, 0.17, 7.5], [0.0, 2.89, 7.21], [2.11, 3.04, 9.1], [2.1, 5.88, 9.34], [0.0, 0.19, 11.62], [4.2, 2.92, 11.54], [2.1, 2.97, 13.58], [2.1, 0.0, 13.58], [0.0, 0.0, 15.68], [0.0, 2.97, 15.68], [2.1, 2.97, 17.78], [2.1, 0.0, 17.78], [0.0, 0.0, 19.88], [0.0, 2.97, 19.88], [2.1, 2.97, 21.98], [2.1, 0.0, 21.98], [4.05, 0.15, 24.05], [0.03, 2.94, 24.08], [2.03, 3.11, 26.25], [2.08, 5.93, 26.18], [3.92, 0.1, 28.21], [0.01, 2.88, 28.3], [2.45, 1.56, 52.66], [0.35, 2.94, 53.29], [0.36, 4.1, 51.11], [2.46, 5.46, 51.06], [2.45, 1.15, 48.98], [0.35, 2.75, 49.0], [0.35, 4.1, 46.94], [2.45, 5.46, 46.94], [2.45, 1.13, 44.88], [0.35, 2.72, 44.88], [0.35, 4.1, 42.83], [2.45, 5.46, 42.83], [2.45, 1.13, 40.77], [0.35, 2.72, 40.77], [0.35, 4.1, 38.71], [2.45, 5.46, 38.71], [2.45, 1.13, 36.66], [0.35, 2.72, 36.66], [0.35, 4.12, 34.64], [2.45, 5.47, 34.57], [2.46, 1.12, 32.47], [0.35, 2.68, 32.63], [0.29, 4.16, 30.7], [2.41, 5.52, 30.35]], "largest_force_eV_per_A": 0.01}, "notes_on_the_results": {"warnings": ["In r²SCAN's narrower gaps the two crystals' bands overlap, so charge that passes between them may make the offsets too small."]}, "run_times": ["structure search with the learned potential PET-MAD and D3 (46 atoms): 93 s on 16 vCPUs (Intel Xeon).", "r²SCAN+rVV10 potentials and edges of a bulk crystal in our DFT code, 2 runs (2 to 4 atoms): 3 to 6 s each on 16 vCPUs (AMD EPYC).", "HSE06 band edges of a bulk crystal in our DFT code, 2 runs (2 to 4 atoms): 5 to 7 s each on 16 vCPUs (AMD EPYC).", "r²SCAN+rVV10 relaxation of a slab in our DFT code, 5 runs (22 to 46 atoms): 24 to 92 s each on 16 vCPUs (AMD EPYC, Intel Xeon).", "r²SCAN+rVV10 single point of a slab in our DFT code, 5 runs (22 to 46 atoms): 10 to 39 s each on 16 vCPUs (AMD EPYC)."]}